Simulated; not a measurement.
{"property": "local vibrational modes of a defect", "host": "silicon", "formula": "Si", "defect": "Ga on a site of Si paired with N on a site of Si", "symbol": "Ga_Si–N_Si", "charge": "0", "space_group_of_the_host": "Fd-3m", "series": ["Local modes of N on a site of Si paired with another defect, in silicon", "Local modes of Ga_Si–N_Si in silicon, by charge", "Local modes of Ga_Si–N_Si(0) across hosts"], "method": "Every value is calculated by DFT, and not measured, in the plane-wave PAW program VASP 6.6.1, and is in the meta-GGA r²SCAN unless it's under another method's name. The cell has 216 sites, on the lattice of r²SCAN in our DFT code, with one mean-value k-point, a cutoff of 500 eV and the PAW files Ga_d_GW, N_GW_new and Si. Each run began with a rough one in PBEsol. The form and spin that it starts from were the lowest at this charge in HSE06, in a search of many sites, shapes and spins in our DFT code, on an earlier build, in which this charge is stable for some Fermi levels. That leaves out states whose carrier spreads into the host's bands. Such a search misses a lower form in about 4% of cases. r²SCAN relaxed that start, and moved the light atom (N#1) by ±0.02 Å along three axes. The other force constants began as the perfect supercell's in r²SCAN, with guessed springs for new bonds. Those that a local mode needs were then calculated, by further moves along it, until at least 95% of it lay along calculated moves. That analysis is by our own code. To compare methods, r²SCAN, the screened hybrid HSE06 and the GGAs PBEsol and RPBE were each set to relax the defect in a cell of 64 sites with one k-point, and to move it there along the highest of those modes, up to three (only the highest of a degenerate set), allowing for a small change in their shape. All keep that one lattice. Each method's own would change its values. There is no dispersion term, spin–orbit coupling, temperature or zero-point expansion of the lattice.", "lab_check": "For modes of heavier atoms, r²SCAN passed a check against 45 measured lines in semiconductors, with none in an oxide. It found no mode for one. Its harmonic values of the rest were 2.0% off on average and 9% at worst, and its changes between defects in one host were 8% off, with the right sign in 269 of the 270 that were over 3%. HSE06 was about 2% off, and PBEsol and RPBE 3 to 4% too low. Over both H and heavier atoms, 45 isotope shifts were 4.6% off. Most of the measured lines were read in abstracts, reviews and tables, and no mode in a gap of the host's bands was among them.", "known_error": "In four defects in silicon, a 2×2×2 k-mesh changed the local modes in this cell by at most 1.3%. But it changed the two of H beside Pt by 6% and 25%, and H beside Ag didn't converge on it, so a defect with a deep level and a soft bond can be much further off. Harder PAW files at 950 eV changed 115 defects' modes by 0.5% on average and 7% at most. Moving every atom changed three defects' by at most 0.2%. A mode near a band's edge can count as local in one cell and not in another, and one can be missed if it's weakly localised, above all in a gap, or if it lies mostly on a displaced neighbour. Under 1,000 cm⁻¹ HSE06's values, which come from its forces, are now and then rough. ", "definitions": "A local mode here lies outside the perfect crystal's phonon bands (over 1% above their top, or in a gap and 2.5% clear of them), and has at least 30% of its kinetic energy on the light atoms and their neighbours. The defect's other atoms may have modes of their own, which are given apart, and only where they were calculated and lie over 2% above the bands. The point group is that of the atoms within about 3 Å of the defect, to 0.05 Å. Modes that it makes degenerate are given as one, at their mean, since the cell's shape and its k-points can split them, and can lower the point group too. Wavenumbers are harmonic unless they're called anharmonic, and are for each element's commonest isotope. Whether a mode shows in infrared absorption or Raman scattering isn't calculated. A light atom's force constants and own wavenumbers are with every other atom held, along its three principal axes, and aren't lines of a spectrum. Its quartiles are those of the wavenumbers among which its kinetic energy along that axis is shared once all atoms move. Inside the host's bands these are rough, since they rest mostly on the perfect crystal's force constants, and are no sharp lines. A small v is a vacancy.", "notes": ["PBEsol has no values, as by our test it relaxed to another structure, or put the unpaired electrons elsewhere."], "structure_in_r²SCAN": {"shape": "One Ga lies on a 4-fold site of Si, with 3 Si at 2.37 Å and 1 N at 2.93 Å. One N lies 0.39 Å from a 4-fold site of Si, with 3 Si at 1.88 Å. Those two atoms are 2.93 Å apart.", "point_group": "C3v", "atoms_Å": {"N#1": "0.000 0.000 0.000", "Si#2": "0.967 -0.966 1.284", "Si#3": "-1.284 -0.967 -0.967", "Si#4": "0.968 1.286 -0.966", "Ga#5": "-1.690 1.690 1.691"}, "largest_force_left_eV/Å": 0.008}, "electrons_in_r²SCAN": {"net_spin_μB": 0, "least_gap_within_one_spin_at_the_k_point_eV": 0.99, "energies_of_other_net_spins_above_it_unrelaxed_with_64_sites_and_one_k_point_eV": {"2 μB": 1.05}}, "top_of_the_host's_phonon_bands_in_r²SCAN": "519 cm⁻¹, from the force constants of a perfect cell of 216 sites.", "local_modes": [{"r²SCAN_wavenumber_cm⁻¹": 611, "degeneracy": 2, "split_in_this_cell_into_cm⁻¹": [613, 609], "lies": "18% above the host's phonon bands", "shares_of_its_kinetic_energy": {"N#1": 0.78, "Si#2": 0.07, "Si#3": 0.07, "Si#4": 0.07}, "isotopes_in_r²SCAN": [{"change": "¹⁵N in place of ¹⁴N at N#1", "wavenumber_cm⁻¹": 595, "shift_cm⁻¹": -15.9}], "by_method_with_64_sites_and_one_k_point_cm⁻¹": {"r²SCAN": 610, "HSE06": 633, "RPBE": 566}, "methods'_range_as_%_of_their_mean": 11.2}], "light_atoms_in_r²SCAN": [{"atom": "N#1", "neighbours_Å": {"Si#3": 1.875, "Si#2": 1.875, "Si#4": 1.877}, "principal_axes": [{"axis": "0.71 0.02 0.70", "force_constant_eV/Å²": 16.0, "own_wavenumber_cm⁻¹": 558, "quartiles_cm⁻¹": [610, 610, 610]}, {"axis": "-0.39 -0.82 0.42", "force_constant_eV/Å²": 15.8, "own_wavenumber_cm⁻¹": 553, "quartiles_cm⁻¹": [610, 610, 610]}, {"axis": "-0.58 0.57 0.58", "force_constant_eV/Å²": 5.42, "own_wavenumber_cm⁻¹": 324, "quartiles_cm⁻¹": [270, 310, 370]}]}], "bonds_by_method_with_64_sites_and_one_k_point_Å": {"mean from N#1 to Si#3, Si#2 and Si#4": {"r²SCAN": 1.88, "HSE06": 1.873, "RPBE": 1.913}}, "host_crystal": {"primitive_cell_Å": ["0.0000 2.7221 -2.7221", "-2.7221 -2.7221 0.0000", "0.0000 2.7221 2.7221"], "supercell_matrices": {"216 sites": [[-3, -6, -3], [-3, 0, 3], [-3, 0, -3]], "64 sites": [[-2, -4, -2], [-2, 0, 2], [-2, 0, -2]]}}, "run_times": ["r²SCAN relaxation, force constants and local modes, in VASP, in the main cell (216 atoms): 3,216 s on 32 vCPUs (AMD EPYC).", "r²SCAN relaxation and displacements, in VASP, in the small cell (64 atoms): 533 s on 16 vCPUs (AMD EPYC).", "HSE06 relaxation and displacements, in VASP, in the small cell (64 atoms): 576 s on 16 vCPUs (AMD EPYC).", "PBEsol relaxation and displacements, in VASP, in the small cell (64 atoms): 190 s on 16 vCPUs (AMD EPYC).", "RPBE relaxation and displacements, in VASP, in the small cell (64 atoms): 183 s on 16 vCPUs (AMD EPYC).", "r²SCAN single point at another spin, in VASP, in the small cell (64 atoms): 139 s on 16 vCPUs (Intel Xeon)."]}